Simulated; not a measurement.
{"subject": "Diffusion of H as an interstitial, at charge -1, along the Σ19 (331)[1-10] symmetric tilt boundary of Si (diamond)", "series": ["Interstitials diffusing along the Σ19 (331)[1-10] symmetric tilt boundary of Si (diamond), in which the moving element or its charge changes", "Diffusion of H as an interstitial, at charge -1, along grain boundaries of Si (diamond), in which the boundary changes"], "method": "Plane-wave PAW r²SCAN in our DFT code, at a cutoff of 510 eV, with no spin–orbit coupling, zero-point energy, tunnelling or entropy. The periodic cell has 156 sites and one defect, 10.2 Å from its images. Its size is fixed, as are the atoms at its second boundary, 16.3 Å away. The perfect crystal's cell has 216 sites, and meshes that are about as dense. A learned potential proposed the defect's forms and the hops between them, some of several atoms at once, within about 4.5 Å of the boundary. An optimiser of ours then relaxed on r²SCAN's forces the forms that might be lowest, and the forms and saddles of the lowest routes, aiming at 0.03 eV/Å, on 5 k-points and with a Gaussian smearing of 0.01 eV. Those runs had no spin. Hops in which atoms pass from site to site in a ring round the cell were left out. Each relaxed hop was traced from end to end, in steps that move no atom by more than about 0.7 Å, so a short one may have no points but its ends and its top. No frequencies were calculated. Each energy is a single point on 5 k-points, with a search for lower electronic states, extrapolated from a smearing of 0.01 eV. In the hybrids that search is the program's lighter one. The other methods are such single points on r²SCAN's deciding structures, on 5 k-points, scaled to their own volume of Si: HSE06 (480 eV, lengths × 0.999), DD-PBE0 (480 eV, lengths × 1.0024) and PBEsol (480 eV, lengths × 0.9978). Lengths, charges and moments are r²SCAN's. DD-PBE0 is a dielectric-dependent hybrid, whose share of exact exchange, 0.085, is one over r²SCAN's electronic permittivity of the host. The cell's charge is fixed, on a uniform background, with no correction for its images. Levels are means over the k-points, counted from the perfect crystal's valence edge. One with little share near the defect is the host's. The cell's charge bends the bands, and so shifts them by tenths of an eV or more. A route is a chain of hops that carries H on without end, at least partly along the named direction, and its migration barrier is its highest point over that defect's lowest form. Each migration barrier counts from the lowest state in its own cell, so where the boundary binds the mover it can have a higher one than the crystal and still carry more.", "known_errors": "In random cases with a gap, a second search, twice as hard and on another potential, changed the easiest direction's value by 0.14 eV on average (10% of the mean value), and by over 0.1 eV in 2 of 12, and the other direction's by 0.05 eV on average (3% of the mean value), and by over 0.1 eV in 1 of 10. In tests, mostly of metals' grain boundaries, a new search in a cell of about twice the area changed the easiest direction's value by 0.15 eV on average (8% of the mean value), and by over 0.1 eV in 7 of 12, and the other direction's by 0.13 eV on average (6% of the mean value), and by over 0.1 eV in 3 of 11. One ordered boundary or interface at 0 K isn't a real one, which is more disordered and has many routes.", "lab_check": "Too few measurements could be compared to pass or fail our migration barriers in semiconductors. The mean error of r²SCAN was 1.39 eV for 5 activation energies of guests in polycrystalline Si, two of them of one guest (51% of their size, with 4 of ours too low). A dopant's measured one includes the cost of forming the defect that carries it, which a migration barrier doesn't. Counted instead from the dopant on its site, as we did only afterwards, As's two values are 30 and 33% too low.", "clean_boundary": {"method": "r²SCAN", "crystal": "diamond", "sigma": 19, "disorientation_deg": 26.53, "energy_J_m2": 0.342, "excess_volume_A": 0.04, "work_of_separation_J_m2": 3.09, "roomiest_hole_radius_A": 2.69, "roomiest_hole_radius_in_the_bulk_A": 2.36, "repeat_in_coincidence_cells": 1, "found_by": "A search of 798 trials on interatomic potentials, ranked by the learned PET-MAD, varied the grains' slide, the boundary's number of atoms and its repeat, at the crystal's composition. r²SCAN relaxed the lowest candidates, and this is the lowest of those that ended soundly, or the simplest that ties with it."}, "gap_of_the_perfect_crystal_eV": {"r²SCAN": 0.77, "HSE06": 1.14, "DD-PBE0": 0.99, "PBEsol": 0.47}, "doubts": ["Some of these results are doubtful; see the notes after them."], "in_the_perfect_crystal": [{"defect": "H as an interstitial", "searched": {"PET-MAD": {"starts": 51, "forms": 2, "paths": 15}, "r²SCAN": {"forms": 2, "paths": 2}}, "forms": [{"form": "A", "H": {"neighbours_A": {"Si": [1.7]}, "next_atom_beyond_those_A": 2.48, "Voronoi_volume_A3": 13.9, "Bader_charge_e": -0.56}, "levels": {"r²SCAN": {"highest_filled": {"eV": 0.11, "share_near_the_defect": 0.4}, "lowest_empty": {"eV": 0.98, "share_near_the_defect": 0.03}}, "HSE06": {"highest_filled": {"eV": 0.19, "share_near_the_defect": 0.42}, "lowest_empty": {"eV": 1.35, "share_near_the_defect": 0.03}}}, "over_the_lowest_form_eV": {"r²SCAN": 0.0}}], "main_hops": [{"hop": 1, "between_forms": ["A", "A"], "atoms_that_move_A": [["H", 0.55]], "H_at_the_top": {"neighbours_A": {"Si": [2.02, 2.03]}, "next_atom_beyond_those_A": 2.52, "Voronoi_volume_A3": 13.9, "Bader_charge_e": -0.43}, "levels": {"r²SCAN": {"highest_filled": {"eV": 0.02, "share_near_the_defect": 0.43}, "lowest_empty": {"eV": 0.98, "share_near_the_defect": 0.03}}}, "top_over_its_two_ends_eV": {"r²SCAN": [0.06, 0.06]}, "top_over_the_lowest_form_eV": {"r²SCAN": 0.06}}, {"hop": 2, "between_forms": ["A", "A"], "atoms_that_move_A": [["H", 3.03]], "H_at_the_top": {"neighbours_A": {"Si": [2.21, 2.23, 2.24, 2.25, 2.27, 2.28]}, "next_atom_beyond_those_A": 3.5, "Voronoi_volume_A3": 14.4, "Bader_charge_e": -0.37}, "levels": {"r²SCAN": {"highest_filled": {"eV": 0.4, "share_near_the_defect": 0.5}, "lowest_empty": {"eV": 0.98, "share_near_the_defect": 0.06}}, "HSE06": {"highest_filled": {"eV": 0.53, "share_near_the_defect": 0.52}, "lowest_empty": {"eV": 1.35, "share_near_the_defect": 0.05}}}, "top_over_its_two_ends_eV": {"r²SCAN": [0.42, 0.42]}, "top_over_the_lowest_form_eV": {"r²SCAN": 0.42}}], "lowest_route_in_any_direction": {"hops_in_a_repeat": 4, "repeat_A": 3.85, "highest_hop": 2, "migration_barrier_eV": {"r²SCAN": 0.42, "HSE06": 0.46, "DD-PBE0": 0.42, "PBEsol": 0.34}}}], "at_the_boundary": [{"defect": "H as an interstitial", "searched": {"PET-MAD": {"starts": 109, "forms": 29, "paths": 176}, "r²SCAN": {"forms": 30, "paths": 27, "further_tops_looked_at": 15}}, "forms": [{"form": "A", "H": {"height_A": 0.0, "neighbours_A": {"Si": [1.58]}, "next_atom_beyond_those_A": 2.7, "Voronoi_volume_A3": 17.8}, "levels": {"r²SCAN": {"highest_filled": {"eV": 0.28, "share_near_the_defect": 0.48}, "lowest_empty": {"eV": 0.92, "share_near_the_defect": 0.01}}, "HSE06": {"highest_filled": {"eV": 0.35, "share_near_the_defect": 0.49}, "lowest_empty": {"eV": 1.28, "share_near_the_defect": 0.01}}}, "over_the_lowest_form_eV": {"r²SCAN": 0.0}}, {"form": "B", "H": {"height_A": 0.0, "neighbours_A": {"Si": [1.57]}, "next_atom_beyond_those_A": 2.53, "Voronoi_volume_A3": 19.3}, "levels": {"r²SCAN": {"highest_filled": {"eV": 0.46, "share_near_the_defect": 0.44}, "lowest_empty": {"eV": 0.93, "share_near_the_defect": 0.01}}}, "over_the_lowest_form_eV": {"r²SCAN": 0.08}}, {"form": "C", "H": {"height_A": 4.07, "neighbours_A": {"Si": [1.68]}, "next_atom_beyond_those_A": 2.31, "Voronoi_volume_A3": 14.0}, "levels": {"r²SCAN": {"highest_filled": {"eV": 0.27, "share_near_the_defect": 0.46}, "lowest_empty": {"eV": 0.94, "share_near_the_defect": 0.01}}}, "over_the_lowest_form_eV": {"r²SCAN": 0.35}}, {"form": "D", "H": {"height_A": 1.92, "neighbours_A": {"Si": [1.65]}, "next_atom_beyond_those_A": 2.23, "Voronoi_volume_A3": 13.9}, "levels": {"r²SCAN": {"highest_filled": {"eV": 0.27, "share_near_the_defect": 0.47}, "lowest_empty": {"eV": 0.94, "share_near_the_defect": 0.01}}}, "over_the_lowest_form_eV": {"r²SCAN": 0.35}}, {"form": "E", "H": {"height_A": 4.16, "neighbours_A": {"Si": [1.63]}, "next_atom_beyond_those_A": 2.5, "Voronoi_volume_A3": 14.0}, "levels": {"r²SCAN": {"highest_filled": {"eV": 0.09, "share_near_the_defect": 0.32}, "lowest_empty": {"eV": 0.94, "share_near_the_defect": 0.01}}}, "over_the_lowest_form_eV": {"r²SCAN": 0.36}}, {"form": "F", "H": {"height_A": 2.9, "neighbours_A": {"Si": [1.66]}, "next_atom_beyond_those_A": 2.34, "Voronoi_volume_A3": 13.6}, "levels": {"r²SCAN": {"highest_filled": {"eV": 0.37, "share_near_the_defect": 0.41}, "lowest_empty": {"eV": 0.95, "share_near_the_defect": 0.01}}}, "over_the_lowest_form_eV": {"r²SCAN": 0.39}}, {"form": "G", "H": {"height_A": 3.53, "neighbours_A": {"Si": [1.64]}, "next_atom_beyond_those_A": 2.38, "Voronoi_volume_A3": 13.6}, "levels": {"r²SCAN": {"highest_filled": {"eV": 0.36, "share_near_the_defect": 0.41}, "lowest_empty": {"eV": 0.95, "share_near_the_defect": 0.01}}}, "over_the_lowest_form_eV": {"r²SCAN": 0.46}}, {"form": "H", "H": {"height_A": 1.84, "neighbours_A": {"Si": [1.59]}, "next_atom_beyond_those_A": 2.14, "Voronoi_volume_A3": 14.1}, "levels": {"r²SCAN": {"highest_filled": {"eV": 0.41, "share_near_the_defect": 0.49}, "lowest_empty": {"eV": 0.94, "share_near_the_defect": 0.01}}}, "over_the_lowest_form_eV": {"r²SCAN": 0.52}}, {"form": "I", "H": {"height_A": 3.19, "neighbours_A": {"Si": [1.69]}, "next_atom_beyond_those_A": 2.18, "Voronoi_volume_A3": 13.4}, "levels": {"r²SCAN": {"highest_filled": {"eV": 0.32, "share_near_the_defect": 0.41}, "lowest_empty": {"eV": 0.94, "share_near_the_defect": 0.01}}}, "over_the_lowest_form_eV": {"r²SCAN": 0.56}}], "main_hops": [{"hop": 1, "between_forms": ["A", "B"], "atoms_that_move_A": [["H", 1.45]], "H_at_the_top": {"height_A": 0.0, "neighbours_A": {"Si": [1.57]}, "next_atom_beyond_those_A": 2.53, "Voronoi_volume_A3": 19.3}, "levels": {"r²SCAN": {"highest_filled": {"eV": 0.46, "share_near_the_defect": 0.53}, "lowest_empty": {"eV": 0.93, "share_near_the_defect": 0.01}}}, "top": "Its higher end, as no barrier was found between the two.", "top_over_its_two_ends_eV": {"r²SCAN": [0.08, 0.0]}, "top_over_the_lowest_form_eV": {"r²SCAN": 0.08}}, {"hop": 2, "between_forms": ["A", "B"], "atoms_that_move_A": [["H", 2.49]], "H_at_the_top": {"height_A": 0.0, "neighbours_A": {"Si": [1.97, 1.98]}, "next_atom_beyond_those_A": 2.52, "Voronoi_volume_A3": 16.7}, "levels": {"r²SCAN": {"highest_filled": {"eV": 0.13, "share_near_the_defect": 0.5}, "lowest_empty": {"eV": 0.92, "share_near_the_defect": 0.01}}, "HSE06": {"highest_filled": {"eV": 0.2, "share_near_the_defect": 0.51}, "lowest_empty": {"eV": 1.28, "share_near_the_defect": 0.01}}}, "top_over_its_two_ends_eV": {"r²SCAN": [0.24, 0.15]}, "top_over_the_lowest_form_eV": {"r²SCAN": 0.24}}, {"hop": 3, "between_forms": ["E", "F"], "atoms_that_move_A": [["H", 2.46]], "H_at_the_top": {"height_A": 3.64, "neighbours_A": {"Si": [2.18, 2.19, 2.28, 2.28, 2.29, 2.39]}, "next_atom_beyond_those_A": 3.32, "Voronoi_volume_A3": 14.4}, "levels": {"r²SCAN": {"highest_filled": {"eV": 0.51, "share_near_the_defect": 0.54}, "lowest_empty": {"eV": 0.93, "share_near_the_defect": 0.01}}}, "top_over_its_two_ends_eV": {"r²SCAN": [0.45, 0.42]}, "top_over_the_lowest_form_eV": {"r²SCAN": 0.81}}, {"hop": 4, "between_forms": ["C", "D"], "atoms_that_move_A": [["H", 2.26]], "H_at_the_top": {"height_A": 3.08, "neighbours_A": {"Si": [1.87, 2.16, 2.16, 2.43, 2.44, 2.53]}, "next_atom_beyond_those_A": 3.06, "Voronoi_volume_A3": 14.1, "moment_muB": 0.04}, "levels": {"r²SCAN": {"highest_filled": {"eV": 0.96, "share_near_the_defect": 0.02}, "lowest_empty": {"eV": 0.96, "share_near_the_defect": 0.02}, "cell_moment_muB": 0.33}}, "top_over_its_two_ends_eV": {"r²SCAN": [0.52, 0.51]}, "top_over_the_lowest_form_eV": {"r²SCAN": 0.87}}, {"hop": 5, "between_forms": ["G", "F"], "atoms_that_move_A": [["H", 2.18]], "H_at_the_top": {"height_A": 3.37, "neighbours_A": {"Si": [1.79, 2.19, 2.23, 2.3, 2.45, 2.56]}, "next_atom_beyond_those_A": 3.3, "Voronoi_volume_A3": 14.0}, "levels": {"r²SCAN": {"highest_filled": {"eV": 0.58, "share_near_the_defect": 0.47}, "lowest_empty": {"eV": 0.95, "share_near_the_defect": 0.03}}, "HSE06": {"highest_filled": {"eV": 0.76, "share_near_the_defect": 0.51}, "lowest_empty": {"eV": 1.31, "share_near_the_defect": 0.01}}}, "top_over_its_two_ends_eV": {"r²SCAN": [0.43, 0.5]}, "top_over_the_lowest_form_eV": {"r²SCAN": 0.89}}, {"hop": 6, "between_forms": ["I", "H"], "atoms_that_move_A": [["H", 3.27]], "H_at_the_top": {"height_A": 2.32, "neighbours_A": {"Si": [1.69]}, "next_atom_beyond_those_A": 2.12, "Voronoi_volume_A3": 14.1}, "levels": {"r²SCAN": {"highest_filled": {"eV": 1.02, "share_near_the_defect": 0.03}, "lowest_empty": {"eV": 1.11, "share_near_the_defect": 0.08}}, "HSE06": {"highest_filled": {"eV": 1.39, "share_near_the_defect": 0.03}, "lowest_empty": {"eV": 1.47, "share_near_the_defect": 0.07}, "cell_moment_muB": -0.4}}, "top_over_its_two_ends_eV": {"r²SCAN": [0.37, 0.4]}, "top_over_the_lowest_form_eV": {"r²SCAN": 0.93}}], "lowest_route_along_[1-10]": {"hops_in_a_repeat": 2, "repeat_A": {"[1-10]": 3.85, "[11-6]": 0.0}, "highest_hop": 2, "migration_barrier_eV": {"r²SCAN": 0.24, "HSE06": 0.22, "DD-PBE0": 0.21, "PBEsol": 0.14}}, "lowest_route_along_[11-6]": {"hops_in_a_repeat": 7, "repeat_A": {"[1-10]": 1.92, "[11-6]": 8.39}, "highest_hop": 6, "migration_barrier_eV": {"r²SCAN": 0.93, "HSE06": 1.03, "DD-PBE0": 0.92, "PBEsol": 0.69}}}], "result": {"in the perfect crystal": {"migration_barrier_eV": {"r²SCAN": 0.42, "HSE06": 0.46, "DD-PBE0": 0.42, "PBEsol": 0.34}}, "along [1-10]": {"migration_barrier_eV": {"r²SCAN": 0.24, "HSE06": 0.22, "DD-PBE0": 0.21, "PBEsol": 0.14}}, "along [11-6]": {"migration_barrier_eV": {"r²SCAN": 0.93, "HSE06": 1.03, "DD-PBE0": 0.92, "PBEsol": 0.69}}, "easiest_direction_less_the_perfect_crystal_eV": {"r²SCAN": -0.18, "HSE06": -0.24, "DD-PBE0": -0.21, "PBEsol": -0.21}, "agreement": "The methods agree on the sign. In r²SCAN, HSE06, DD-PBE0 and PBEsol the migration barrier is lower along the boundary. They span 0.06 eV, or 25% of the largest. A charged cell gives no segregation energy, so this doesn't say whether the boundary carries more or less than the crystal. A barrier can be higher only because the defect is bound.", "second_code": "On the same structures and the relaxations' k-points, r²SCAN gives the easiest route a migration barrier of 0.24 eV in our DFT code and 0.24 eV in VASP, 1% apart.", "log10_rates": {"about": "The common logarithm of (kT/h) exp(−E/kT), per second, with that migration barrier as E. The prefactor is assumed, and entropies and correlation are left out, so it may be off by a few powers of ten. It's for a defect that is already there.", "at_400_C": {"easiest direction": {"r²SCAN": 11.4, "HSE06": 11.5, "DD-PBE0": 11.6, "PBEsol": 12.1, "spread": 0.7}, "perfect crystal": {"r²SCAN": 10.0, "HSE06": 9.7, "DD-PBE0": 10.0, "PBEsol": 10.6, "spread": 0.9}}, "at_1000_C": {"easiest direction": {"r²SCAN": 12.5, "HSE06": 12.6, "DD-PBE0": 12.6, "PBEsol": 12.9, "spread": 0.4}, "perfect crystal": {"r²SCAN": 11.8, "HSE06": 11.6, "DD-PBE0": 11.8, "PBEsol": 12.1, "spread": 0.5}}}}, "structures": {"of": "H as an interstitial, at the boundary, relaxed in r²SCAN", "cell_A": [[5.7745, 8.3901, 0.0], [-5.7745, 8.3901, 0.0], [0.0, 0.0, 32.5489]], "boundary_at_z_A": 16.27, "symbols": "Si Si Si Si Si Si Si Si Si Si Si Si Si Si Si Si Si Si Si Si Si Si Si Si Si Si Si Si Si Si Si Si Si Si Si Si Si Si Si Si Si Si Si Si Si Si Si Si Si Si Si Si Si Si Si Si Si Si Si Si Si Si Si Si Si Si Si Si Si Si Si Si Si Si Si Si Si Si Si Si Si Si Si Si Si Si Si Si Si Si Si Si Si Si Si Si Si Si Si Si Si Si Si Si Si Si Si Si Si Si Si Si Si Si Si Si Si Si Si Si Si Si Si Si Si Si Si Si Si Si Si Si Si Si Si Si Si Si Si Si Si Si Si Si Si Si Si Si Si Si Si Si Si Si Si Si H", "lowest_form_A": [[1.92, 5.89, 0.0], [0.0, 4.56, 0.0], [1.92, 0.4, 1.19], [1.92, 7.52, 1.65], [1.92, 7.52, 30.9], [1.92, 0.4, 31.36], [0.0, 14.28, 0.0], [-1.92, 12.95, 0.0], [0.0, 8.79, 1.19], [0.0, 15.91, 1.65], [0.0, 15.91, 30.9], [0.0, 8.79, 31.36], [3.85, 14.28, 0.0], [1.92, 12.95, 0.0], [3.85, 8.79, 1.19], [3.85, 15.91, 1.65], [3.85, 15.91, 30.9], [3.85, 8.79, 31.36], [-0.0, 3.56, 2.2], [1.92, 2.26, 2.59], [1.92, 6.59, 3.75], [-0.0, 5.25, 3.9], [1.92, 1.35, 4.8], [0.0, 0.04, 5.18], [-0.0, 4.38, 6.1], [1.92, 3.07, 6.42], [1.92, 7.53, 7.35], [-0.0, 6.19, 7.63], [1.92, 2.19, 8.61], [0.0, 0.86, 8.92], [-0.0, 5.32, 9.83], [1.92, 4.0, 10.13], [1.92, 8.35, 11.09], [-0.01, 7.03, 11.46], [1.93, 3.12, 12.31], [0.0, 1.8, 12.52], [0.01, 6.13, 13.67], [1.93, 4.79, 13.98], [-0.01, 0.87, 14.63], [-0.03, 8.0, 15.08], [-0.04, 2.5, 16.27], [1.67, 4.09, 16.27], [-0.03, 8.0, 17.46], [-0.01, 0.87, 17.92], [1.93, 4.79, 18.57], [0.01, 6.13, 18.88], [0.0, 1.8, 20.02], [1.93, 3.12, 20.24], [-0.01, 7.03, 21.09], [1.92, 8.35, 21.46], [1.92, 4.0, 22.42], [-0.0, 5.32, 22.72], [0.0, 0.86, 23.63], [1.92, 2.19, 23.94], [-0.0, 6.19, 24.92], [1.92, 7.53, 25.2], [1.92, 3.07, 26.13], [-0.0, 4.38, 26.45], [0.0, 0.04, 27.36], [1.92, 1.35, 27.75], [-0.0, 5.25, 28.65], [1.92, 6.59, 28.8], [1.92, 2.26, 29.96], [-0.0, 3.56, 30.35], [-1.92, 11.95, 2.2], [0.0, 10.65, 2.6], [-0.0, 14.98, 3.75], [-1.92, 13.64, 3.9], [-0.0, 9.75, 4.81], [-1.93, 8.43, 5.18], [-1.92, 12.77, 6.1], [-0.0, 11.46, 6.44], [-0.0, 15.92, 7.34], [-1.92, 14.58, 7.63], [-0.0, 10.59, 8.64], [-1.93, 9.25, 8.93], [-1.93, 13.71, 9.83], [-0.0, 12.4, 10.18], [0.0, 16.75, 11.08], [-1.92, 15.43, 11.45], [-0.01, 11.53, 12.38], [-1.93, 10.18, 12.53], [-1.93, 14.51, 13.65], [-0.01, 13.22, 14.08], [-1.94, 9.31, 14.65], [-1.94, 16.37, 15.08], [-2.08, 10.99, 16.27], [-0.07, 12.2, 16.27], [-1.94, 16.37, 17.47], [-1.94, 9.31, 17.89], [-0.01, 13.22, 18.47], [-1.93, 14.51, 18.9], [-1.93, 10.18, 20.02], [-0.01, 11.53, 20.17], [-1.92, 15.43, 21.1], [0.0, 16.75, 21.47], [-0.0, 12.4, 22.37], [-1.93, 13.71, 22.72], [-1.93, 9.25, 23.62], [-0.0, 10.59, 23.91], [-1.92, 14.58, 24.92], [-0.0, 15.92, 25.2], [-0.0, 11.46, 26.11], [-1.92, 12.77, 26.45], [-1.93, 8.43, 27.36], [-0.0, 9.75, 27.74], [-1.92, 13.64, 28.65], [-0.0, 14.98, 28.8], [0.0, 10.65, 29.95], [-1.92, 11.95, 30.35], [1.92, 11.95, 2.2], [3.85, 10.65, 2.6], [3.85, 14.98, 3.75], [1.92, 13.64, 3.9], [3.85, 9.74, 4.81], [1.92, 8.43, 5.19], [1.92, 12.77, 6.1], [3.85, 11.46, 6.44], [3.85, 15.92, 7.35], [1.92, 14.58, 7.64], [3.85, 10.59, 8.64], [1.92, 9.25, 8.93], [1.92, 13.71, 9.84], [3.85, 12.4, 10.17], [3.85, 16.74, 11.09], [1.92, 15.42, 11.46], [3.85, 11.53, 12.37], [1.92, 10.19, 12.53], [1.92, 14.51, 13.68], [3.86, 13.22, 14.08], [1.9, 9.26, 14.63], [1.92, 16.39, 15.08], [1.88, 10.9, 16.27], [3.82, 12.21, 16.27], [1.92, 16.39, 17.47], [1.9, 9.26, 17.92], [3.86, 13.22, 18.47], [1.92, 14.51, 18.87], [1.92, 10.19, 20.02], [3.85, 11.53, 20.17], [1.92, 15.42, 21.08], [3.85, 16.74, 21.46], [3.85, 12.4, 22.38], [1.92, 13.71, 22.71], [1.92, 9.25, 23.62], [3.85, 10.59, 23.91], [1.92, 14.58, 24.91], [3.85, 15.92, 25.2], [3.85, 11.46, 26.11], [1.92, 12.77, 26.44], [1.92, 8.43, 27.36], [3.85, 9.74, 27.74], [1.92, 13.64, 28.64], [3.85, 14.98, 28.8], [3.85, 10.65, 29.95], [1.92, 11.95, 30.35], [0.59, 5.24, 16.27]], "top_of_the_easiest_route_A": [[1.92, 5.89, 0.0], [0.0, 4.56, 0.0], [1.92, 0.4, 1.19], [1.92, 7.52, 1.65], [1.92, 7.52, 30.9], [1.92, 0.4, 31.36], [0.0, 14.28, 0.0], [-1.92, 12.95, 0.0], [0.0, 8.79, 1.19], [0.0, 15.91, 1.65], [0.0, 15.91, 30.9], [0.0, 8.79, 31.36], [3.85, 14.28, 0.0], [1.92, 12.95, 0.0], [3.85, 8.79, 1.19], [3.85, 15.91, 1.65], [3.85, 15.91, 30.9], [3.85, 8.79, 31.36], [0.0, 3.56, 2.2], [1.92, 2.26, 2.6], [1.92, 6.59, 3.75], [0.0, 5.25, 3.9], [1.92, 1.35, 4.81], [0.0, 0.03, 5.19], [0.0, 4.38, 6.1], [1.92, 3.07, 6.44], [1.92, 7.53, 7.35], [0.0, 6.19, 7.64], [1.92, 2.19, 8.63], [0.0, 0.86, 8.93], [0.0, 5.32, 9.83], [1.92, 4.0, 10.17], [1.93, 8.36, 11.09], [0.0, 7.04, 11.46], [1.92, 3.13, 12.36], [0.0, 1.78, 12.53], [0.0, 6.16, 13.67], [1.9, 4.82, 14.04], [0.0, 0.81, 14.62], [0.0, 8.02, 15.09], [0.0, 2.4, 16.27], [1.72, 3.96, 16.27], [0.0, 8.02, 17.46], [0.0, 0.81, 17.93], [1.9, 4.82, 18.51], [0.0, 6.16, 18.88], [0.0, 1.78, 20.02], [1.92, 3.13, 20.19], [0.0, 7.04, 21.09], [1.93, 8.36, 21.46], [1.92, 4.0, 22.38], [0.0, 5.32, 22.72], [0.0, 0.86, 23.62], [1.92, 2.19, 23.92], [0.0, 6.19, 24.91], [1.93, 7.53, 25.2], [1.92, 3.07, 26.11], [0.0, 4.38, 26.45], [0.0, 0.03, 27.36], [1.92, 1.35, 27.74], [0.0, 5.25, 28.64], [1.92, 6.59, 28.8], [1.92, 2.26, 29.95], [0.0, 3.56, 30.35], [-1.92, 11.95, 2.2], [0.0, 10.65, 2.6], [0.0, 14.98, 3.75], [-1.92, 13.64, 3.91], [0.0, 9.74, 4.82], [-1.92, 8.43, 5.19], [-1.92, 12.77, 6.1], [0.0, 11.46, 6.44], [0.0, 15.91, 7.35], [-1.93, 14.58, 7.64], [0.0, 10.59, 8.64], [-1.93, 9.25, 8.93], [-1.93, 13.7, 9.84], [0.0, 12.4, 10.18], [0.0, 16.74, 11.09], [-1.93, 15.42, 11.46], [0.0, 11.53, 12.38], [-1.93, 10.19, 12.54], [-1.94, 14.5, 13.67], [0.0, 13.21, 14.09], [-1.93, 9.3, 14.66], [-1.95, 16.36, 15.08], [-2.02, 10.98, 16.27], [0.0, 12.18, 16.27], [-1.95, 16.36, 17.47], [-1.93, 9.3, 17.89], [0.0, 13.21, 18.46], [-1.94, 14.5, 18.88], [-1.93, 10.19, 20.01], [0.0, 11.53, 20.17], [-1.93, 15.42, 21.08], [0.0, 16.74, 21.46], [0.0, 12.4, 22.37], [-1.93, 13.7, 22.71], [-1.93, 9.25, 23.62], [0.0, 10.59, 23.9], [-1.93, 14.58, 24.91], [0.0, 15.91, 25.2], [0.0, 11.46, 26.1], [-1.92, 12.77, 26.44], [-1.92, 8.43, 27.36], [0.0, 9.75, 27.73], [-1.92, 13.64, 28.64], [0.0, 14.98, 28.8], [0.0, 10.65, 29.95], [-1.92, 11.95, 30.35], [1.92, 11.95, 2.2], [3.85, 10.65, 2.6], [3.85, 14.98, 3.75], [1.92, 13.64, 3.91], [3.85, 9.74, 4.81], [1.93, 8.43, 5.19], [1.92, 12.77, 6.1], [3.85, 11.46, 6.44], [3.85, 15.92, 7.35], [1.93, 14.58, 7.64], [3.85, 10.58, 8.63], [1.93, 9.26, 8.93], [1.93, 13.7, 9.84], [3.86, 12.39, 10.17], [3.85, 16.75, 11.09], [1.93, 15.42, 11.46], [3.86, 11.52, 12.36], [1.93, 10.19, 12.54], [1.94, 14.5, 13.67], [3.87, 13.21, 14.04], [1.93, 9.3, 14.66], [1.95, 16.36, 15.08], [2.03, 10.98, 16.27], [4.06, 12.35, 16.27], [1.95, 16.36, 17.47], [1.93, 9.3, 17.89], [3.87, 13.21, 18.51], [1.94, 14.5, 18.88], [1.93, 10.19, 20.01], [3.86, 11.52, 20.19], [1.93, 15.42, 21.08], [3.85, 16.75, 21.46], [3.86, 12.39, 22.38], [1.93, 13.7, 22.71], [1.93, 9.26, 23.62], [3.85, 10.58, 23.92], [1.93, 14.58, 24.91], [3.85, 15.92, 25.2], [3.85, 11.46, 26.11], [1.92, 12.77, 26.44], [1.93, 8.43, 27.36], [3.85, 9.74, 27.74], [1.92, 13.64, 28.64], [3.85, 14.98, 28.8], [3.85, 10.65, 29.95], [1.92, 11.95, 30.35], [-0.0, 4.92, 16.27]]}, "notes_on_the_results": {"doubts": ["For H as an interstitial, at the boundary: in r²SCAN, HSE06, DD-PBE0 and PBEsol, its highest point along [11-6] has a filled level above the crystal's conduction edge, so the defect's own charge there may not be the cell's.", "For H as an interstitial, at the boundary: in DD-PBE0, the program doubts its electronic state at its highest point along [11-6]."]}, "run_times": ["search for forms and paths on the learned potential PET-MAD (157 atoms): 3,564 s on 16 vCPUs (AMD EPYC).", "r²SCAN relaxations of forms, paths and saddles in our DFT code, 88 runs (157 atoms): 141 to 18,464 s each on 8 vCPUs (AMD EPYC, AMD EPYC 9755, Intel Xeon).", "search for forms and paths on the learned potential PET-MAD, 19 runs (157 to 217 atoms): 1 to 1,362 s each on 8 vCPUs (AMD EPYC, Intel Xeon).", "r²SCAN single point, with a search for lower electronic states, in our DFT code, 15 runs (157 to 216 atoms): 16 to 41 s each on one H100.", "HSE06 stresses of the perfect crystal, for its lattice, in our DFT code (2 atoms): 7 s on 16 vCPUs (AMD EPYC).", "HSE06 single point, with a search for lower electronic states, in our DFT code, 4 runs (157 atoms): 31 to 47 s each on one H100.", "r²SCAN electronic permittivity of the perfect crystal in our DFT code (2 atoms): 3 s on 16 vCPUs (AMD EPYC).", "DD-PBE0 stresses of the perfect crystal, for its lattice, in our DFT code (2 atoms): 12 s on 16 vCPUs (AMD EPYC).", "DD-PBE0 single point, with a search for lower electronic states, in our DFT code, 4 runs (157 atoms): 33 to 41 s each on one H100.", "PBEsol stresses of the perfect crystal, for its lattice, in our DFT code (2 atoms): 3 s on 16 vCPUs (AMD EPYC).", "PBEsol single point, with a search for lower electronic states, in our DFT code, in which at least one calculation stopped for want of memory, 2 runs: 250 to 630 s each on 8 vCPUs (AMD EPYC, AMD EPYC 9755).", "PBEsol single point, with a search for lower electronic states, in our DFT code (157 atoms): 12 s on one H100.", "PBEsol single point, with a search for lower electronic states, in our DFT code, 3 runs (157 atoms): 539 to 888 s each on 8 vCPUs (AMD EPYC 9755).", "r²SCAN single point, with a search for lower electronic states, in our DFT code (156 atoms): 178 s on 16 vCPUs (AMD EPYC).", "HSE06 single point, with a search for lower electronic states, in our DFT code, 4 runs (156 to 217 atoms): 28 to 42 s each on one H200.", "DD-PBE0 single point, with a search for lower electronic states, in our DFT code, 4 runs (156 to 217 atoms): 31 to 49 s each on one H200.", "PBEsol single point, with a search for lower electronic states, in our DFT code, 4 runs (156 to 217 atoms): 12 to 17 s each on one H200.", "r²SCAN band edges of the perfect crystal in our DFT code (2 atoms): 3 s on 16 vCPUs (AMD EPYC).", "HSE06 band edges of the perfect crystal in our DFT code (2 atoms): 5 s on 16 vCPUs (AMD EPYC).", "DD-PBE0 band edges of the perfect crystal in our DFT code (2 atoms): 6 s on 16 vCPUs (AMD EPYC).", "PBEsol band edges of the perfect crystal in our DFT code (2 atoms): 3 s on 16 vCPUs (AMD EPYC).", "r²SCAN relaxations of forms, paths and saddles in our DFT code, 12 runs (217 atoms): 159 to 760 s each on 16 vCPUs (AMD EPYC, Intel Xeon).", "r²SCAN single point, with a search for lower electronic states, in our DFT code, 3 runs (217 atoms): 17 to 21 s each on one H200."]}